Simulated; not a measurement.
{"material": "Fm-3m Ir₂P(100) on Fm-3m YN(100)", "family": "metals on semiconductors and insulators", "design": {"substrate": "YN", "film": "Ir2P", "fit": 1}, "method": "One abrupt interface between two stoichiometric slabs in vacuum, at 0 K, with the film strained to the substrate. Indices are on the axes of each space group's standard setting. Each crystal was relaxed beforehand in r²SCAN+rVV10 in VASP. The learned potential PET-MAD ranked its faces and endings, and with D3 chose the arrangement, and but for magnetic metals and some other magnets set the film's thinning and inner displacements and each slab's far face, which DFT holds as they are. r²SCAN+rVV10 in our DFT code (PAW, 480 eV, dipole correction) relaxed up to 6 Å on each side of the interface, and the same atoms of each slab alone, for up to three pairs of endings. The values are those of the pair with the highest work of separation less the cost of its two cuts, which is the potential's less what the bare slabs gain in DFT. Band edges are those of the unstrained bulk crystals in HSE06, plus any spin–orbit shift from r²SCAN in VASP, lined up by the atoms' potentials in each slab's middle, and followed to the interface along any field there.", "check_against_measurements": {"summary": "The barriers were compared with published measurements on 249 pairs, whatever face was measured and with a pair's two barriers related by its measured gap, and were 0.45 eV off for electrons and 0.53 for holes (root mean square), with the largest misses on wide gaps. Their differences between two substrates under one metal beat predicting none, though for electrons only narrowly without the gaps of over 5 eV, but those between two metals on one substrate didn't: they were 0.44 eV off against 0.38, though 70% of those measured at 0.2 eV or more had the right sign. The works were compared with those of 62 pairs, mostly from liquid drops on ceramics or glass and then raised by 28% (the median by which the solid metals' calculated surface energies exceed their liquids' measured surface tensions), and were 0.76 J/m² too high on average, most of all on nitrides, SiC and diamond, and their differences were worse than predicting none (1.04 against 0.54 J/m²). The dipole is unchecked. Where two metals' barriers were calculated to differ by 0.65 eV or more, the measured difference was typically a third of that, so a ranking of metals is the calculation's, and may not hold in real contacts. The 25 electron barriers that were calculated at 0.6 eV or less, with 1.5 eV or more for holes, were 0.5 eV too low on average. About a fifth of the library was added after this comparison: most of its magnets, ordered alloys and semimetals, every crystal of over 24 atoms, and those with Pr, Nd or a noble gas. Eleven electron barriers with those metals, seven of them Cr's, were then 0.77 eV off, or 0.43 without Cr on BN, which was 2.2 eV too low. Three more were stopped unfinished.", "properties": {"electron barrier": {"bar": "missed, with an error in a change of substrate of 0.63 eV, against a bar of 0.40 and 1.31 for predicting no change", "least_change_taken_as_resolved": "0.65 eV"}, "hole barrier": {"bar": "missed, with an error in a change of substrate of 0.80 eV, against a bar of 0.40 and 1.71 for predicting no change", "least_change_taken_as_resolved": "0.8 eV"}}, "failed": {"a barrier's change between two metals on one substrate": "an error of 0.44 eV, against a bar of 0.40 and 0.38 for predicting no change", "work of separation": "an error in a change of 1.04 J/m², against a bar of 0.45 and 0.54 for predicting no change"}}, "known_limit": "Against measurements of liquid metals on crystals with a gap, this method's works of separation did worse than predicting no change. They are those of ideal, clean faces, and can be many times the measured ones, above all on diamond, SiC and nitrides. Our DFT code often warns that a k-mesh, which is shifted off Γ, lacks the crystal's symmetry. For 107 bulk crystals with that warning, the HSE06 gaps were within 0.1 eV of VASP's. Its effect on the slabs is untested.", "warnings": ["Nothing tests how far the two crystals would react in time, or whether this interface could be grown. Other faces, endings or oxygen contents can give very different values."], "caution": "Some of these results are doubtful; see the notes after them.", "substrate": {"formula": "YN", "space_group": "Fm-3m", "lattice_lengths_A": [4.887, 4.887, 4.887], "face": "(100)", "cells_in_the_ending": 1, "outer_planes_before_relaxing": "YN, YN at 2.4 Å", "on_the_relaxed_bare_face": "each element's outermost atom lies at a depth of 0.0 Å for Y and 0.0 Å for N", "hse06_gap_eV": 1.06, "r2scan_rvv10_gap_without_spin_orbit_coupling_eV": 0.55, "spin_orbit_coupling_included": true, "bare_ionisation_energy_eV": 3.99, "bare_electron_affinity_eV": 2.92}, "film": {"formula": "Ir2P", "space_group": "Fm-3m", "lattice_lengths_A": [5.531, 5.531, 5.531], "face": "(100)", "cells_in_the_ending": 1, "outer_planes_before_relaxing": "Ir₂, P at 1.4 Å, Ir₂ at 2.8 Å", "on_the_relaxed_bare_face": "each element's outermost atom lies at a depth of 0.0 Å for Ir and 1.3 Å for P", "note": "The lattice lengths are the unstrained crystal's, and the bare levels the strained film's.", "bare_work_function_eV": 5.22}, "fit": "4 cells of Ir₂P(100) on 5 of YN(100), with [01-1] along [01-3], in 59.7 Å² and 160 atoms; the film is strained by −1.2% and −1.2% in the plane and +0.5% along its normal", "values": {"electron_barrier_eV": 0.09, "hole_barrier_eV": 0.97, "work_of_separation_J_per_m2": 2.31, "shortest_distance_across_A": 2.27, "interface_dipole_eV": 2.21}, "standard_errors": {"electron_barrier_eV": 0.2, "hole_barrier_eV": 0.2, "interface_dipole_eV": 0.2}, "definitions": {"electron_barrier_eV": "The substrate's conduction edge less the Fermi level.", "hole_barrier_eV": "The Fermi level less the substrate's valence edge.", "work_of_separation_J_per_m2": "The energy to part the interface into two relaxed slabs, with the film still strained.", "shortest_distance_across_A": "The shortest distance between an atom of the substrate and one of the film.", "interface_dipole_eV": "How far joining raises the film's levels against the substrate's, from where a common vacuum level puts them.", "standard_errors": "Rough allowances for tied endings, a field in a slab, charge in r²SCAN's bands or a semimetal's gap on the k-mesh. They aren't statistical, and leave out the method's own error."}, "search": ["the learned potential PET-MAD, with D3's dispersion, relaxed 32 placings of 2 pairs of endings, and has a work of separation of 2.42 J/m² for this one", "YN ends, before relaxing and in one cell of its face, in YN, YN at 2.4 Å", "Ir₂P ends, before relaxing and in one cell of its face, in Ir₂, P at 1.4 Å, Ir₂ at 2.8 Å"], "other_endings": [], "bonding": "shortest distance across 2.27 Å (Ir–N, the film's atom first); contacts within 1.17 times their covalent radii and 0.7 Å of both atoms' shortest: Ir–N 6.7 per nm² at 2.27–2.31 Å, Ir–Y 6.7 per nm² at 2.73–2.74 Å", "structure": {"cell_A": [[3.455, 6.911, 0.0], [-6.911, 3.455, 0.0], [0.0, 0.0, 50.4]], "symbols": "Y N Y N Y N Y N Y N Y N Y N Y N Y N Y N Y N Y N Y N Y N Y N Y N Y N Y N Y N Y N Y N Y N Y N Y N Y N Y N Y N Y N Y N Y N Y N Y N Y N Y N Y N Y N Y N Y N Y N Y N Y N Y N Y N Y N Y N Y N Y N Y N Y N Y N P Ir Ir P Ir Ir P Ir Ir P Ir Ir P Ir Ir P Ir Ir P Ir Ir P Ir Ir P Ir Ir P Ir Ir P Ir Ir P Ir Ir P Ir Ir P Ir Ir P Ir Ir P Ir Ir P Ir Ir P Ir Ir P Ir Ir P Ir Ir", "substrate_atoms": 100, "positions_from_the_learned_potential_A": [[-1.73, 5.18, 6.86], [-0.0, 6.91, 6.89], [-3.45, 3.46, 9.24], [-1.73, 5.18, 9.22], [-1.73, 5.18, 11.69], [-0.0, 3.46, 11.69], [-0.0, 6.91, 14.14], [-1.73, 5.18, 14.14], [-1.73, 5.18, 16.58], [-3.46, 6.91, 16.58], [-3.46, 3.46, 19.02], [-1.73, 5.18, 19.02], [-1.73, 5.18, 21.47], [-0.0, 3.46, 21.47], [-3.46, 3.46, 23.91], [-1.73, 5.18, 23.91], [-1.72, 5.19, 26.37], [-3.46, 6.91, 26.35], [-3.43, 3.41, 28.78], [-1.73, 5.22, 28.77], [-1.73, 8.64, 6.86], [-3.46, 3.45, 6.89], [-3.45, 6.91, 9.24], [-1.73, 8.64, 9.22], [-1.73, 8.64, 11.69], [-0.0, 6.91, 11.69], [-3.46, 3.46, 14.14], [-1.73, 8.64, 14.14], [-1.73, 8.64, 16.58], [-3.46, 10.37, 16.58], [-3.46, 6.91, 19.02], [-1.73, 8.64, 19.02], [-1.73, 8.64, 21.47], [-0.0, 6.91, 21.47], [-3.46, 6.91, 23.91], [-1.73, 8.64, 23.91], [-1.74, 8.64, 26.37], [-3.44, 10.35, 26.34], [-3.45, 6.91, 28.75], [-1.76, 8.63, 28.77], [-5.18, 5.18, 6.86], [-3.46, 6.91, 6.89], [-6.91, 3.46, 9.24], [-5.19, 5.18, 9.22], [-5.18, 5.18, 11.69], [-3.46, 3.46, 11.69], [-3.46, 6.91, 14.14], [-5.18, 5.18, 14.14], [-5.18, 5.18, 16.58], [-0.0, 3.46, 16.58], [0.0, 0.0, 19.02], [-5.18, 5.18, 19.02], [-5.18, 5.18, 21.47], [-3.46, 3.46, 21.47], [0.0, 0.0, 23.91], [-5.18, 5.18, 23.91], [-5.17, 5.18, 26.37], [0.01, 3.48, 26.34], [-0.02, 0.04, 28.78], [-5.15, 5.19, 28.77], [1.73, 5.18, 6.86], [3.45, 6.91, 6.89], [0.0, 3.46, 9.24], [1.72, 5.18, 9.22], [1.73, 5.18, 11.69], [-3.46, 6.91, 11.69], [-3.46, 10.37, 14.14], [1.73, 5.18, 14.14], [1.73, 5.18, 16.58], [-0.0, 6.91, 16.58], [-0.0, 3.46, 19.02], [1.73, 5.18, 19.02], [1.73, 5.18, 21.47], [-3.46, 6.91, 21.47], [-0.0, 3.46, 23.91], [1.73, 5.18, 23.91], [1.73, 5.17, 26.37], [-0.02, 6.89, 26.34], [-0.04, 3.43, 28.78], [1.73, 5.15, 28.77], [-1.73, 1.73, 6.86], [-0.0, 3.45, 6.89], [0.0, 6.91, 9.24], [-1.73, 1.73, 9.22], [-1.73, 1.73, 11.69], [3.46, 6.91, 11.69], [-0.0, 3.46, 14.14], [-1.73, 1.73, 14.14], [-1.73, 1.73, 16.58], [-3.46, 3.46, 16.58], [-0.0, 6.91, 19.02], [-1.73, 1.73, 19.02], [-1.73, 1.73, 21.47], [3.46, 6.91, 21.47], [-0.0, 6.91, 23.91], [-1.73, 1.73, 23.91], [-1.73, 1.73, 26.32], [-3.48, 3.47, 26.34], [0.04, 6.93, 28.77], [-1.73, 1.73, 28.52], [-3.46, 6.91, 43.54], [-1.74, 6.05, 42.26], [-2.6, 8.64, 42.26], [2.58, 6.05, 40.88], [-2.6, 8.64, 39.49], [1.72, 4.32, 39.48], [-3.47, 6.91, 38.11], [1.72, 4.32, 36.72], [-2.6, 8.64, 36.72], [2.61, 6.01, 35.33], [-2.58, 8.62, 33.81], [-1.76, 6.03, 33.81], [-3.45, 6.91, 32.21], [1.94, 4.88, 30.96], [-2.03, 8.42, 30.96], [-5.19, 3.46, 43.54], [-3.46, 2.59, 42.26], [-4.33, 5.18, 42.26], [0.86, 2.59, 40.88], [-4.33, 5.18, 39.49], [-0.01, 0.87, 39.48], [-5.19, 3.46, 38.11], [-0.01, 0.87, 36.72], [-4.33, 5.19, 36.72], [0.9, 2.62, 35.33], [-4.35, 5.21, 33.82], [-3.47, 2.58, 34.07], [-5.17, 3.46, 32.52], [-0.3, 0.24, 31.51], [-4.87, 5.4, 30.97], [-0.01, 5.18, 43.54], [1.72, 4.32, 42.26], [0.86, 6.91, 42.26], [-0.87, 7.78, 40.88], [0.86, 6.91, 39.49], [-1.74, 6.05, 39.48], [-0.01, 5.19, 38.11], [-1.74, 6.05, 36.72], [0.85, 6.91, 36.72], [-0.92, 7.76, 35.33], [0.87, 6.91, 34.07], [1.75, 4.34, 33.81], [-0.0, 5.19, 32.52], [-1.93, 5.49, 30.97], [0.25, 7.23, 31.51], [-1.74, 1.73, 43.54], [-0.01, 0.87, 42.26], [-0.87, 3.46, 42.26], [-2.6, 4.32, 40.88], [-0.87, 3.46, 39.49], [-3.46, 2.59, 39.48], [-1.74, 1.73, 38.11], [-3.47, 2.59, 36.72], [-0.87, 3.46, 36.72], [-2.62, 4.37, 35.33], [-0.88, 3.47, 34.07], [0.0, 0.88, 34.07], [-1.72, 1.73, 32.67], [-3.13, 3.22, 31.51], [-0.23, 3.14, 31.52]], "relaxed_positions_A": [[-1.73, 5.18, 6.86], [-0.0, 6.91, 6.89], [-3.45, 3.46, 9.24], [-1.73, 5.18, 9.22], [-1.73, 5.18, 11.69], [0.0, 3.46, 11.69], [0.0, 6.91, 14.14], [-1.73, 5.18, 14.14], [-1.73, 5.18, 16.58], [-3.46, 6.91, 16.58], [-3.46, 3.46, 19.02], [-1.73, 5.18, 19.02], [-1.73, 5.18, 21.47], [0.0, 3.46, 21.47], [-3.46, 3.46, 23.91], [-1.73, 5.18, 23.91], [-1.73, 5.19, 26.36], [-3.46, 6.91, 26.34], [-3.44, 3.46, 28.75], [-1.73, 5.21, 28.75], [-1.73, 8.64, 6.86], [-3.46, 3.45, 6.89], [-3.45, 6.91, 9.24], [-1.73, 8.64, 9.22], [-1.73, 8.64, 11.69], [0.0, 6.91, 11.69], [-3.46, 3.46, 14.14], [-1.73, 8.64, 14.14], [-1.73, 8.64, 16.58], [-3.46, 10.37, 16.58], [-3.46, 6.91, 19.02], [-1.73, 8.64, 19.02], [-1.73, 8.64, 21.47], [0.0, 6.91, 21.47], [-3.46, 6.91, 23.91], [-1.73, 8.64, 23.91], [-1.74, 8.64, 26.35], [-3.45, 10.36, 26.35], [-3.45, 6.91, 28.75], [-1.75, 8.64, 28.74], [-5.18, 5.18, 6.86], [-3.46, 6.91, 6.89], [-6.91, 3.46, 9.24], [-5.19, 5.18, 9.22], [-5.18, 5.18, 11.69], [-3.46, 3.46, 11.69], [-3.46, 6.91, 14.14], [-5.18, 5.18, 14.14], [-5.18, 5.18, 16.58], [0.0, 3.46, 16.58], [0.0, 0.0, 19.02], [-5.18, 5.18, 19.02], [-5.18, 5.18, 21.47], [-3.46, 3.46, 21.47], [0.0, 0.0, 23.91], [-5.18, 5.18, 23.91], [-5.18, 5.18, 26.36], [0.01, 3.46, 26.35], [-0.04, -0.01, 28.75], [-5.15, 5.19, 28.74], [1.73, 5.18, 6.86], [3.45, 6.91, 6.89], [0.0, 3.46, 9.24], [1.72, 5.18, 9.22], [1.73, 5.18, 11.69], [-3.46, 6.91, 11.69], [-3.46, 10.37, 14.14], [1.73, 5.18, 14.14], [1.73, 5.18, 16.58], [0.0, 6.91, 16.58], [0.0, 3.46, 19.02], [1.73, 5.18, 19.02], [1.73, 5.18, 21.47], [-3.46, 6.91, 21.47], [0.0, 3.46, 23.91], [1.73, 5.18, 23.91], [1.72, 5.17, 26.36], [-0.01, 6.9, 26.34], [-0.0, 3.44, 28.76], [1.74, 5.15, 28.74], [-1.73, 1.73, 6.86], [-0.0, 3.45, 6.89], [0.0, 6.91, 9.24], [-1.73, 1.73, 9.22], [-1.73, 1.73, 11.69], [3.46, 6.91, 11.69], [0.0, 3.46, 14.14], [-1.73, 1.73, 14.14], [-1.73, 1.73, 16.58], [-3.46, 3.46, 16.58], [0.0, 6.91, 19.02], [-1.73, 1.73, 19.02], [-1.73, 1.73, 21.47], [3.46, 6.91, 21.47], [0.0, 6.91, 23.91], [-1.73, 1.73, 23.91], [-1.73, 1.73, 26.32], [-3.47, 3.47, 26.34], [-0.01, 6.94, 28.75], [-1.75, 1.72, 28.56], [-3.45, 6.92, 43.57], [-1.72, 6.06, 42.29], [-2.58, 8.65, 42.29], [2.6, 6.06, 40.91], [-2.58, 8.65, 39.51], [1.74, 4.33, 39.51], [-3.45, 6.92, 38.14], [1.73, 4.33, 36.75], [-2.59, 8.65, 36.75], [2.61, 6.01, 35.37], [-2.54, 8.62, 33.83], [-1.74, 6.02, 33.85], [-3.4, 6.91, 32.34], [1.97, 4.8, 31.0], [-2.07, 8.48, 30.99], [-5.18, 3.47, 43.57], [-3.45, 2.6, 42.29], [-4.31, 5.2, 42.29], [0.87, 2.61, 40.91], [-4.31, 5.2, 39.51], [0.01, 0.88, 39.51], [-5.18, 3.47, 38.14], [0.01, 0.88, 36.75], [-4.31, 5.2, 36.75], [0.92, 2.61, 35.37], [-4.34, 5.22, 33.84], [-3.44, 2.63, 34.07], [-5.1, 3.44, 32.58], [-0.17, 0.41, 31.44], [-4.78, 5.37, 31.0], [0.01, 5.2, 43.57], [1.74, 4.33, 42.29], [0.87, 6.92, 42.29], [-0.86, 7.79, 40.91], [0.87, 6.92, 39.51], [-1.72, 6.06, 39.51], [0.01, 5.2, 38.14], [-1.72, 6.06, 36.75], [0.87, 6.92, 36.75], [-0.9, 7.78, 35.37], [0.85, 6.92, 34.08], [1.78, 4.36, 33.83], [0.01, 5.21, 32.58], [-1.85, 5.54, 30.99], [0.56, 7.14, 31.42], [-1.72, 1.74, 43.57], [0.01, 0.88, 42.29], [-0.86, 3.47, 42.29], [-2.58, 4.33, 40.91], [-0.86, 3.47, 39.51], [-3.45, 2.61, 39.51], [-1.72, 1.74, 38.14], [-3.45, 2.61, 36.75], [-0.86, 3.47, 36.75], [-2.59, 4.38, 35.38], [-0.82, 3.47, 34.07], [0.03, 0.84, 34.08], [-1.69, 1.73, 32.81], [-3.12, 3.02, 31.44], [-0.29, 3.16, 31.47]], "largest_force_eV_per_A": 0.057}, "notes_on_the_results": {"warnings": ["The Fermi level has reached r²SCAN's own conduction band, whose carriers hold it back, so the barriers are less sure. The edges are read just behind the relaxed atoms."]}, "run_times": ["structure search with the learned potential PET-MAD and D3 (160 atoms): 264 s on 16 vCPUs (AMD EPYC).", "r²SCAN+rVV10 potentials and edges of a bulk crystal in our DFT code (2 atoms): 4 s on 16 vCPUs (AMD EPYC).", "HSE06 band edges of a bulk crystal in our DFT code (2 atoms): 5 s on 16 vCPUs (AMD EPYC).", "r²SCAN+rVV10 relaxation of a slab in our DFT code, 3 runs (60 to 160 atoms): 82 to 554 s each on 16 vCPUs (Intel Xeon).", "r²SCAN+rVV10 single point of a slab in our DFT code, 3 runs (60 to 160 atoms): 48 to 419 s each on 16 vCPUs (Intel Xeon)."]}